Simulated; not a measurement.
{"series": "The cleavage of β-GaS-type crystals on (0 0 0 1)", "what_changes": "the crystal", "about": "These values are gathered from the members' own records, and the series may have further members that aren't given here. A pair of members is compared in the methods that have both. The methods disagree on it if two put it in opposite orders, each by more than any stated margin, and it's otherwise too close to tell if one is within that margin. Signs are counted likewise. A percentage is null where the mean size is within the margin. Agreement between methods doesn't show that they're right.", "quantities": [{"quantity": "the lowest relaxed work of separation, in J/m²", "methods_and_checks": ["The work of separation is the energy to part the crystal at a cut, per unit area, and so is the sum of the two new faces' energies. The rigid one moves the two sides apart with no atom relaxed, and the traction is its slope with the opening. r²SCAN+rVV10 relaxed a member in VASP 6.6.1 (a patched build), and any other functional is a single point on its structures, strained to its own lattice but for HSE06 and r²SCAN+rVV10. On the cases calculated so far, the main method missed its check against published measurements, most of them taken from abstracts or at second hand: Griffith's toughness was off by 31% (0.18 MPa√m) at the median of 37 measured planes of brittle crystals, and too low in 25, and the order was right in 92% of the pairs whose measurements differ by over 30%. The plane of lowest toughness was one that is seen to cleave most readily in 36 of 47 crystals. "], "members": [{"member": "GaS", "r2SCAN+rVV10": 0.261}, {"member": "GaSe", "r2SCAN+rVV10": 0.243, "rev-vdW-DF2": 0.22, "optB88-vdW": 0.278}]}, {"quantity": "the rigid work of separation, in J/m²", "methods_and_checks": ["The work of separation is the energy to part the crystal at a cut, per unit area, and so is the sum of the two new faces' energies. The rigid one moves the two sides apart with no atom relaxed, and the traction is its slope with the opening. r²SCAN+rVV10 relaxed a member in VASP 6.6.1 (a patched build), and any other functional is a single point on its structures, strained to its own lattice but for HSE06 and r²SCAN+rVV10. On the cases calculated so far, the main method missed its check against published measurements, most of them taken from abstracts or at second hand: Griffith's toughness was off by 31% (0.18 MPa√m) at the median of 37 measured planes of brittle crystals, and too low in 25, and the order was right in 92% of the pairs whose measurements differ by over 30%. The plane of lowest toughness was one that is seen to cleave most readily in 36 of 47 crystals. "], "members": [{"member": "GaS", "r2SCAN+rVV10": 0.261}, {"member": "GaSe", "r2SCAN+rVV10": 0.243, "rev-vdW-DF2": 0.22, "optB88-vdW": 0.278}]}, {"quantity": "the peak of the rigid traction, in GPa", "methods_and_checks": ["The work of separation is the energy to part the crystal at a cut, per unit area, and so is the sum of the two new faces' energies. The rigid one moves the two sides apart with no atom relaxed, and the traction is its slope with the opening. r²SCAN+rVV10 relaxed a member in VASP 6.6.1 (a patched build), and any other functional is a single point on its structures, strained to its own lattice but for HSE06 and r²SCAN+rVV10. On the cases calculated so far, the main method missed its check against published measurements, most of them taken from abstracts or at second hand: Griffith's toughness was off by 31% (0.18 MPa√m) at the median of 37 measured planes of brittle crystals, and too low in 25, and the order was right in 92% of the pairs whose measurements differ by over 30%. The plane of lowest toughness was one that is seen to cleave most readily in 36 of 47 crystals. "], "members": [{"member": "GaS", "r2SCAN+rVV10": 1.25}, {"member": "GaSe", "r2SCAN+rVV10": 1.14, "rev-vdW-DF2": 0.98, "optB88-vdW": 1.11}]}, {"quantity": "Griffith's toughness at its least, in MPa√m", "methods_and_checks": ["The work of separation is the energy to part the crystal at a cut, per unit area, and so is the sum of the two new faces' energies. The rigid one moves the two sides apart with no atom relaxed, and the traction is its slope with the opening. r²SCAN+rVV10 relaxed a member in VASP 6.6.1 (a patched build), and any other functional is a single point on its structures, strained to its own lattice but for HSE06 and r²SCAN+rVV10. On the cases calculated so far, the main method missed its check against published measurements, most of them taken from abstracts or at second hand: Griffith's toughness was off by 31% (0.18 MPa√m) at the median of 37 measured planes of brittle crystals, and too low in 25, and the order was right in 92% of the pairs whose measurements differ by over 30%. The plane of lowest toughness was one that is seen to cleave most readily in 36 of 47 crystals. "], "members": [{"member": "GaS"}, {"member": "GaSe", "r2SCAN+rVV10": 0.087}]}]}